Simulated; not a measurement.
{"formula": "Ti6BTe2", "space_group": "P-62m", "property": "plasma frequency and Fermi velocity", "method": {"name": "r²SCAN", "program": "The DFT code and BoltzTraP2 26.3.1", "known_error": "In our tests on 28 metals, its plasma frequencies missed the measured ones by 13% in the median and were mostly too high, most of all in the magnets Fe and FeSn, at 1.7 and 2.6 times the measured."}, "notes": ["BoltzTraP2 interpolated the bands from 140 irreducible k-points. The sums over the Fermi surface are at 300 K, without spin–orbit coupling. The plasma frequency is Drude's, unscreened. All electrons are taken to have one mean free path λ, which isn't calculated. Correlations that make electrons heavier are left out.", "These are the figures of the magnetic order that is given, and can change much with that order."], "caution": "The crystal's structure or ground state is in some doubt; see the notes after the results.", "structure": {"cell": {"a": 6.983, "c": 3.542}, "sites": [["Ti", "3f", 0.3763, 0, 0], ["Ti", "3g", 0.776, 0, 0.5], ["B", "1a", 0, 0, 0], ["Te", "2d", "1/3", "2/3", 0.5]], "relaxed_in": "r²SCAN", "starting_structure": "a guess, made by putting other elements into another crystal's structure, and relaxing or resizing it with learned potentials"}, "values": {"plasma_frequency_eV": 1.87, "rms_fermi_velocity_1e5_m_per_s": 1.4, "resistivity_times_mean_free_path_1e-16_ohm_m2": 21.9, "lowest_plasma_frequency_eV": 1.82, "highest_plasma_frequency_eV": 1.96, "resistivity_times_mean_free_path_along_best_axis_1e-16_ohm_m2": 21.4, "resistivity_times_mean_free_path_along_worst_axis_1e-16_ohm_m2": 22.1, "spin_polarisation_of_current_percent": 21}, "ground_state": {"method": "r²SCAN", "program": "dft", "energy_above_hull_meV_per_atom": 32, "magnetic_order": "ferromagnetic", "kind_of_order_is_decided_in_this_method": false}, "notes_on_the_results": {"notes": ["The plasma frequency is 1.82 eV in the ab plane and 1.96 along c, with a root mean square of 1.87.", "The resistivity times λ is 22.1 × 10⁻¹⁶ Ω m² in the ab plane and 21.4 along c, with a harmonic mean of 21.9.", "The mean plasma frequency is 1.46 eV for the majority spin and 1.17 eV for the minority spin, which add in squares. In these sums the two spins have 0.92 and 0.22 states per eV and atom, with root-mean-square velocities of 1.21 and 2.01 × 10⁵ m/s. With one relaxation time, the current's spin polarisation is 21%, in favour of the majority spin.", "The remaining notes are on the crystal's structure and ground state.", "The magnetic order is undecided, since the lowest states are too close to rank with confidence. DFT often gives a metal weak moments that the real one lacks, so this one's may not be real."]}, "run_times": {"this_property": ["r²SCAN single point with band energies, 3 runs (9 atoms, 686 k-points, spin-polarised): from 17 s (bands at 56 k-points) to 33 s (bands at 320 k-points) on 16 vCPUs (AMD EPYC), summing to 73 s.", "BoltzTraP2, band interpolation and Boltzmann transport, 2 runs (9 atoms, 13 bands): 5 s (56 irreducible k-points) and 6 s (140 irreducible k-points) on 4 vCPUs (AMD EPYC).", "Together these used 20 vCPU-minutes."]}}